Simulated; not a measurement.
{"title": "Ordered monolayers of R–PO(OH)₂ (R = octyl) on bare Ta(110)", "method": "Plane-wave PAW DFT in VASP 6.6.1, at 0 K with no vibrations. rev-vdW-DF2 relaxed the structures, and r²SCAN+rVV10, optB88-vdW and BEEF-vdW are single points on those. The three vdW-DFs use VASP's recommended PAW datasets at 500 eV, and r²SCAN+rVV10 harder ones at 600 eV. The single points have real-space projectors, a dipole correction and on a metal a finer mesh of k-points than the relaxations. Smearing is Gaussian, of 0.15 eV on a metal and otherwise 0.03, and energies are extrapolated to none. At each density, rigid molecules with extended chains were packed from random starts, the learned potential PET-MAD-S with D3 relaxed and varied the best of those, and DFT relaxed the lowest few. The free molecule is the lowest of up to four conformers, with its chain extended. Where a layer seemed to lie too high it had a further start, which was built from a like layer with another tail or on a like face, or came from a longer search on the potential.", "known_errors": "This kind of calculation missed our marks against measured monolayers, each of which was compared at its measured density, or else at the one with the lowest energy per molecule. For 33 layers the change of work function was off by 0.5 to 0.6 eV (69 to 87%, by the functional), mostly too negative, which is about as poor as guessing one value. Only 8 of those were measured from a clean face, and there rev-vdW-DF2 was off by 0.4 eV (56%). The tilts of 22 were off by 23° (109%), mostly too large. The thicknesses of 13 were off by 18%, and the densities of 18 by 19%, both mostly too small. The energies are unchecked. A second, harder search of 55 random layers found a packing over 0.1 eV lower for 3 of them, by up to 0.3 eV (16%). It moved their changes of work function, which depend strongly on the packing, by about 0.14 eV (12%) on average, and by up to 1.6 eV. Finer k-points moved 16 layers' energies by at most 0.02 eV (0.3% on average). The layer is a perfect crystal with at most three molecules in its cell, on a flat face. So small a cell can space the heads unevenly, which overstates a layer's crowding. A real layer has disordered chains, domains and pinholes, and may rebuild the face, as thiolates do on Cu, Ag and Au by binding adatoms. The search started from the stated form of the head, with acidic protons free to move, so another form may be lower. No barrier to forming the layer, or to its falling apart, was calculated. The energies leave out the entropy that a gas loses on binding, and any solvent, so they don't by themselves say which density forms. ", "face": {"name": "bare Ta(110)", "made": "The slab was cut from the bulk crystal, with 4 atomic layers. The lowest 2 are held at the bulk's places. It keeps the lattice constants of r²SCAN+rVV10, and was relaxed again in each layer's own cell."}, "molecule": {"formula": "C₈H₁₉O₃P", "smiles": "OP(=O)(O)CCCCCCCC", "R": "octyl"}, "equation": "R–PO(OH)₂ → RPO₃* + H₂", "notation": "* marks what is on the face, and a negative energy is downhill from the clean face and the gas. A tilt is from the face's normal, and the thickness runs from the clean face's highest atom to each molecule's highest, both other than H, and is averaged over the cell's molecules. The change of work function is that of the vacuum level over the face, against that under the slab.", "layers": [{"molecules_per_nm²": 5.21, "area_per_molecule_Å²": 19.2, "molecules_in_the_cell": 2, "k_points": "6×8", "energy_of_the_equation_per_molecule_eV": {"rev-vdW-DF2": -4.11, "r²SCAN+rVV10": -4.53, "optB88-vdW": -4.52, "BEEF-vdW": -3.51}, "energy_per_area_in_rev-vdW-DF2_eV_per_nm²": -21.4, "change_of_work_function_eV": {"rev-vdW-DF2": -2.98, "r²SCAN+rVV10": -3.2, "optB88-vdW": -2.92, "BEEF-vdW": -2.88}, "work_function_of_the_clean_slab_eV": {"rev-vdW-DF2": 5.06, "r²SCAN+rVV10": 5.02, "optB88-vdW": 4.99, "BEEF-vdW": 5.01}, "tilt_of_each_tail_degrees": [26, 27], "thickness_Å": 12.1, "gauche_bonds_within_the_cell's_tails": 0, "each_molecule's_bonds_to_the_face_Å": ["O–Ta 2.16, O–Ta 2.19, O–Ta 2.27, O–Ta 2.31, O–Ta 2.36", "O–Ta 2.19, O–Ta 2.21, O–Ta 2.27, O–Ta 2.29, O–Ta 2.31"], "packings_relaxed_with_the_potential": 80, "DFT's_other_packings_above_it_eV_per_molecule": [0.0, 0.01]}, {"molecules_per_nm²": 4.35, "area_per_molecule_Å²": 23.0, "molecules_in_the_cell": 1, "k_points": "8×10", "energy_of_the_equation_per_molecule_eV": {"rev-vdW-DF2": -4.39, "r²SCAN+rVV10": -4.72, "optB88-vdW": -4.83, "BEEF-vdW": -4.09}, "energy_per_area_in_rev-vdW-DF2_eV_per_nm²": -19.1, "change_of_work_function_eV": {"rev-vdW-DF2": -2.18, "r²SCAN+rVV10": -2.38, "optB88-vdW": -2.13, "BEEF-vdW": -2.06}, "work_function_of_the_clean_slab_eV": {"rev-vdW-DF2": 4.98, "r²SCAN+rVV10": 5.01, "optB88-vdW": 4.99, "BEEF-vdW": 5.01}, "tilt_of_each_tail_degrees": [36], "thickness_Å": 11.3, "gauche_bonds_within_the_cell's_tails": 0, "each_molecule's_bonds_to_the_face_Å": ["O–Ta 2.06, O–Ta 2.07, O–Ta 2.08"], "packings_relaxed_with_the_potential": 77, "DFT's_other_packings_above_it_eV_per_molecule": [0.14, 0.18]}, {"molecules_per_nm²": 3.72, "area_per_molecule_Å²": 26.8, "molecules_in_the_cell": 2, "k_points": "4×8", "energy_of_the_equation_per_molecule_eV": {"rev-vdW-DF2": -4.62, "r²SCAN+rVV10": -5.06, "optB88-vdW": -5.0, "BEEF-vdW": -4.13}, "energy_per_area_in_rev-vdW-DF2_eV_per_nm²": -17.2, "change_of_work_function_eV": {"rev-vdW-DF2": -2.69, "r²SCAN+rVV10": -2.9, "optB88-vdW": -2.65, "BEEF-vdW": -2.6}, "work_function_of_the_clean_slab_eV": {"rev-vdW-DF2": 5.06, "r²SCAN+rVV10": 5.01, "optB88-vdW": 4.99, "BEEF-vdW": 5.01}, "tilt_of_each_tail_degrees": [52, 50], "thickness_Å": 9.7, "gauche_bonds_within_the_cell's_tails": 0, "each_molecule's_bonds_to_the_face_Å": ["O–Ta 2.19, O–Ta 2.20, O–Ta 2.22, O–Ta 2.28, O–Ta 2.34", "O–Ta 2.19, O–Ta 2.21, O–Ta 2.22, O–Ta 2.27, O–Ta 2.36"], "packings_relaxed_with_the_potential": 78, "DFT's_other_packings_above_it_eV_per_molecule": [0.03, 0.03, 0.19]}], "between_the_densities": {"molecules_per_nm²_with_the_lowest_energy_per_molecule": {"rev-vdW-DF2": 3.72, "r²SCAN+rVV10": 3.72, "optB88-vdW": 3.72, "BEEF-vdW": 3.72}, "one_density_is_within_0.05_eV_of_the_lowest_in_every_method": true, "energy_of_each_added_molecule_eV": {"from 3.72 to 4.35 per nm²": {"rev-vdW-DF2": -3.0, "r²SCAN+rVV10": -2.7, "optB88-vdW": -3.8, "BEEF-vdW": -3.8}, "from 4.35 to 5.21 per nm²": {"rev-vdW-DF2": -2.7, "r²SCAN+rVV10": -3.5, "optB88-vdW": -3.0, "BEEF-vdW": -0.6}}, "note": "An added molecule's energy is a small difference between two layers, which magnifies their errors several times."}, "structure_of_one_layer": {"molecules_per_nm²": 4.35, "cell_Å": [[4.754, 2.689, 0.0], [-3.803, 2.689, 0.0], [0.0, 0.0, 42.0]], "atoms_Å": ["Ta 0.95 1.34 1.00 held", "Ta 1.90 2.69 3.33 held", "Ta -1.90 1.34 5.65", "Ta -0.95 2.74 7.98", "Ta 0.00 4.03 1.00 held", "Ta 0.00 0.00 3.33 held", "Ta 0.93 1.33 5.63", "Ta 1.85 2.68 8.01", "Ta -1.90 1.34 1.00 held", "Ta -0.95 2.69 3.33 held", "Ta 0.01 4.06 5.62", "Ta -0.01 0.00 8.11", "O 3.48 5.17 10.01", "P 3.29 3.73 10.57", "O 2.00 3.04 10.05", "O 4.52 2.88 10.14", "C 3.20 3.88 12.35", "C 4.36 4.69 12.95", "C 4.16 4.98 14.43", "C 5.27 5.83 15.06", "C 5.02 6.16 16.53", "C 6.12 7.01 17.16", "C 5.85 7.36 18.63", "C 6.96 8.21 19.25", "H 3.14 2.87 12.78", "H 2.24 4.38 12.56", "H 5.32 4.15 12.78", "H 4.46 5.64 12.39", "H 3.19 5.50 14.57", "H 4.07 4.03 14.99", "H 5.38 6.77 14.48", "H 6.24 5.30 14.96", "H 4.05 6.69 16.62", "H 4.90 5.22 17.10", "H 7.09 6.48 17.08", "H 6.24 7.95 16.58", "H 5.73 6.43 19.21", "H 4.88 7.89 18.70", "H 6.74 8.47 20.30", "H 7.93 7.69 19.23", "H 7.09 9.16 18.69"]}, "run_times": ["rev-vdW-DF2 relaxation of a molecule in VASP, with the learned potential PET-MAD-S choosing the steps, 4 runs (31 atoms): 406 to 775 s each on 32 vCPUs (AMD EPYC).", "single points of a molecule in VASP, in rev-vdW-DF2, optB88-vdW, BEEF-vdW (31 atoms): 419 s on 32 vCPUs (AMD EPYC).", "single points of a molecule in VASP, in r²SCAN+rVV10 (31 atoms): 472 s on 32 vCPUs (AMD EPYC).", "rev-vdW-DF2 relaxation of a molecule in VASP, with the learned potential PET-MAD-S choosing the steps (2 atoms): 160 s on 8 vCPUs (AMD EPYC).", "single points of a molecule in VASP, in rev-vdW-DF2, optB88-vdW, BEEF-vdW (2 atoms): 206 s on 8 vCPUs (AMD EPYC).", "single points of a molecule in VASP, in r²SCAN+rVV10 (2 atoms): 183 s on 8 vCPUs (AMD EPYC).", "search over packings with the learned potential PET-MAD-S and D3, 2 runs (78 to 86 atoms): 283 to 298 s each on 32 vCPUs (AMD EPYC, Intel Xeon).", "rev-vdW-DF2 relaxation in VASP, with the learned potential PET-MAD-S choosing the steps, 8 runs (78 to 86 atoms): 1,153 to 4,261 s each on 32 vCPUs (AMD EPYC, Intel Xeon).", "rev-vdW-DF2 relaxation in VASP, with the learned potential PET-MAD-S choosing the steps, 9 runs (12 to 41 atoms): 560 to 2,824 s each on 16 vCPUs (AMD EPYC, Intel Xeon).", "single points in VASP, in rev-vdW-DF2, optB88-vdW, BEEF-vdW, 2 runs (78 to 86 atoms): 2,026 to 3,341 s each on 32 vCPUs (AMD EPYC).", "single points in VASP, in r²SCAN+rVV10, 6 runs (12 to 86 atoms): 2,592 to 10,401 s each on 32 vCPUs (AMD EPYC).", "single points in VASP, in rev-vdW-DF2, with spin, 2 runs (78 to 86 atoms): 964 to 1,084 s each on 32 vCPUs (AMD EPYC, Intel Xeon).", "single points in VASP, in rev-vdW-DF2, optB88-vdW, BEEF-vdW, 4 runs (12 to 41 atoms): 1,809 to 4,039 s each on 16 vCPUs (AMD EPYC, Intel Xeon).", "search over packings with the learned potential PET-MAD-S and D3 (41 atoms): 261 s on 16 vCPUs (AMD EPYC).", "single points in VASP, in rev-vdW-DF2, with spin (41 atoms): 1,102 s on 16 vCPUs (AMD EPYC)."]}